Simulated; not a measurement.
{"formula": "Ba2SrSb2", "space_group": "P-3m1", "property": "band gap", "method": {"name": "HSE06, without phonons or spin–orbit coupling, but for the values that name the coupling", "program": "dft", "known_error": "In our tests on 27 semiconductors to which it gave under 1 eV, HSE06 missed the measured gap by 0.2 eV on average."}, "notes": ["The change that spin–orbit coupling makes to the gap is from HSE06 made self-consistent with it."], "structure": {"cell": {"a": 5.769, "c": 7.328}, "sites": [["Ba", "2d", "1/3", "2/3", 0.3037], ["Sr", "1a", 0, 0, 0], ["Sb", "2d", "1/3", "2/3", 0.796]], "relaxed_in": "r²SCAN+rVV10", "starting_structure": "a guess, made by putting other elements into another crystal's structure, and relaxing or resizing it with learned potentials"}, "values": {"band_gap_eV": 0.73, "gap_type": "indirect", "valence_top_at": "Γ", "conduction_bottom_at": "K", "least_direct_gap_eV": 1.1, "least_direct_gap_at": "Γ", "band_gap_with_spin_orbit_eV": 0.71, "least_direct_gap_with_spin_orbit_eV": 1.08}, "ground_state": {"method": "r²SCAN+rVV10", "program": "dft", "energy_above_hull_meV_per_atom": 55, "band_gap_eV": 0.49, "band_gap_with_spin_orbit_eV": 0.47, "magnetic_order": "none"}, "run_times": {"this_property": ["HSE06 single point with band energies (5 atoms, 100 k-points, bands at 1 k-point): 11 s on 16 vCPUs (AMD EPYC).", "HSE06 single point (5 atoms, 18 k-points): 6 s on 16 vCPUs (AMD EPYC).", "HSE06+SOC single point (5 atoms, 18 k-points): 21 s on 16 vCPUs (AMD EPYC).", "Together these used 10 vCPU-minutes."]}}